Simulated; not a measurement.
{"reaction": "GeH4 + (CH3)3CNH2 → GeH3NHC(CH3)3 + H2", "what": "Protolysis in the gas: the (CH3)3CNH of (CH3)3CNH2 takes the place of H on Ge, and that leaves with its H.", "about": "One reaction of two uncharged molecules in the gas. The first is a precursor for atomic layer or chemical vapour deposition, a fragment of one or the product of its earlier exchanges, and the other a co-reactant, etchant, by-product or radical that it may meet. Such reactions run where doses overlap, and are only analogues of those on a surface. The reaction was listed by rule, so the same pair may react faster in another way, and its molecules may never have been made. Each is taken as a monomer, though some, such as BH3 and many of Al's, dimerise. Formulas show which atoms are joined, and no multiple bonds.", "method": {"program": "PySCF 2.15.1, in Gaussian basis sets with density fitting. Elements beyond Kr have scalar-relativistic core potentials, and lighter ones no relativity.", "search": "The learned potential OrbMol-v2 searched each molecule's shapes, conformers and spins. It sought the path from random guesses with the bonds half made, and by drawing the free molecules together, and followed each saddle down on both sides. Isomers of one complex are taken to interconvert freely.", "structures": "The lowest few forms of each molecule and the lowest path's saddles were relaxed in ωB97X-D3(BJ), in def2-TZVP with def2-SVP on C and H. So were that path's intermediates, and the reactants' complex and the deepest one where the potential binds them by over 34 kJ/mol, in one whole spin. That functional also gave the harmonic vibrations (by finite differences), the dipoles, the Mayer bond orders and the Hirshfeld charges, whose free atoms are spherical, spin-restricted Hartree–Fock ones.", "energies": "Single points on those structures in def2-TZVPD, with no counterpoise correction. ωB97M-V is the main method, and each molecule has the spin that is lowest in it. Open shells are unrestricted, and so is a singlet saddle, pair's complex or molecule with a partly filled d shell, where ωB97X-D3(BJ) finds that lower. Those states were tested for stability only in that functional, from which the others start. The d⁰ molecules of Cr, Ru and Os were tested too, unless a doubt says otherwise, but are taken as open shells only where all four functionals prefer that by 8 kJ/mol or more, since exact exchange favours it. Other singlet molecules are restricted and untested. r²SCAN has no exact exchange, and usually puts barriers too low. Spin–orbit coupling is left out, but for the levels of free O, OH and halogen atoms, which are from separate first-order PBE0 runs in our DFT code.", "CCSD(T)": "On restricted Hartree–Fock orbitals with a frozen core, in def2-TZVPP, plus MP2's change on going to def2-QZVPP. It isn't extrapolated to a complete basis. Transition metals' outer s and p shells, and the d shells of Ga to Br and In to I, are correlated in these valence bases with no counterpoise correction, which overbinds their saddles and complexes (by up to 26 kJ/mol, or 39%, in a few tests in MP2).", "thermal_terms": "Ideal gases at 1 bar, of rigid rotors with unscaled harmonic vibrations, each in one conformer. The entropy of modes under about 100 cm⁻¹ is damped by Grimme's formula. All the methods share these terms.", "rates": "Transition-state theory from the free reactants over each saddle, with Eckart's tunnelling. That is in series with their meeting, as hard spheres 5 Å across, and with the products' parting, by detailed balance with such a meeting (or for a single product, with its falling apart at kT/h). They're forward rates, in the limit of high pressure, with any complex in a steady state. An error of 10 kJ/mol changes one eightfold at 300 °C. The shared entropies' error can be tenfold too, and isn't in the spread."}, "known_errors": ["Against measurements on small molecules, ωB97M-V missed three of our five marks. Its reaction enthalpies are off by 7 kJ/mol on average (8%) in 27 cases with no transition metal, which passed, and by 20 (24%) in 14 with one, which missed. Its 16 rates of abstraction are off threefold on average, which passed. Its 12 other rates are off twentyfold, and their changes between like cases by 106%, which missed. The worst are its only two of transition metals: Ti(NMe2)4 with NH3 is ten million times too slow, for no known reason, and Fe(CO)4 with H2, which changes spin, 20,000 times too fast. Its 20 activation energies are off by 7 kJ/mol (42%), which missed. In that order CCSD(T), which lacks that Ti case, is off by 6%, 16%, elevenfold, eightfold and 21%. Four more cases have no calculated rate. Nearly all the rates are of silanes and germanes, and none is of Mo, W, Ru, Rh or Ir, nor of an exchange between centres, a silylation, an addition to an oxo or a transfer of O.", "In 47 random cases with a rate, most of them small, a separate search from other random starts gave one over ten times higher in 1 (2%), by 300,000 times, and over ten times lower in 2.", "DFT refines only the potential's lowest saddle for a stage, unless that fails. "], "molecules": {"GeH4": {"spin": "singlet", "reacting_bonds": ["Ge–H 1.53 Å, order 0.96"], "charges_e": ["Ge +0.24"], "dipole_D": 0.0, "symmetry_number": 12}, "(CH3)3CNH2": {"spin": "singlet", "reacting_bonds": ["H–N 1.02 Å, order 0.99"], "dipole_D": 1.29, "symmetry_number": 1}, "GeH3NHC(CH3)3": {"spin": "singlet", "reacting_bonds": ["Ge–N 1.84 Å, order 1.03"], "charges_e": ["Ge +0.32"], "dipole_D": 0.96, "symmetry_number": 1}, "H2": {"spin": "singlet", "reacting_bonds": ["H–H 0.76 Å, order 1.00"], "dipole_D": 0.0, "symmetry_number": 2}}, "reaction_enthalpy_at_298_K_kJ_mol": {"ωB97M-V": 13.9, "PW6B95-D3(BJ)": 13.7, "PBE0-D3(BJ)": 17.0, "r²SCAN-D4": 12.7, "CCSD(T)": 9.3, "range": "7.7 kJ/mol, 58% of their mean size", "signs": "agree"}, "of_which_zero_point_kJ_mol": -16.5, "reaction_entropy_at_298_K_J_mol_K": -23.2, "ωB97M-V_reaction_free_energy_at_1_bar_kJ_mol": {"100 °C": 22.6, "200 °C": 24.7, "300 °C": 26.5, "400 °C": 28.0}, "paths": [{"whole_spin": "singlet", "tries": 144, "path": "The lowest found. A lower one may exist.", "stages": [{"saddle_between": "the reactants' complex and the products' complex, by descents on the potential, whose saddle is like this one", "imaginary_mode_cm-1": "1320i", "enthalpy_over_the_free_reactants_at_298_K_kJ_mol": {"ωB97M-V": 194.0, "PW6B95-D3(BJ)": 192.9, "PBE0-D3(BJ)": 180.1, "r²SCAN-D4": 179.9, "CCSD(T)": 197.8, "range": "17.9 kJ/mol, 9% of their mean size", "signs": "agree"}, "of_which_zero_point_kJ_mol": -6.9, "entropy_at_298_K_J_mol_K": -144.8, "parting": ["Ge–H 2.10 Å, order 0.42", "H–N 1.18 Å, order 0.53"], "forming": ["Ge–N 1.99 Å, order 0.65", "H–H 1.20 Å, order 0.49"], "other_bonds_between_the_two": ["Ge–H 2.11 Å, order 0.13"], "charge_on_the_first_reactants_atoms_e": -0.17, "structure_Å": "Ge 0.00 0.00 0.00; H -0.61 -1.45 0.06; H -0.98 0.79 -0.87; H 0.75 1.88 0.58; H 1.42 -0.21 -0.52; C 1.78 -0.86 2.60; H 2.38 0.03 2.36; H 1.77 -1.53 1.72; H 2.28 -1.40 3.42; C 0.36 -0.46 3.02; C 0.40 0.38 4.30; H -0.61 0.72 4.58; H 0.81 -0.20 5.14; H 1.03 1.27 4.15; C -0.51 -1.71 3.23; H -1.53 -1.42 3.52; H -0.09 -2.33 4.04; H -0.56 -2.31 2.32; N -0.21 0.38 1.94; H 0.35 1.35 1.58; H -1.19 0.61 2.14"}]}], "rates": {"°C": [100, 200, 300, 400], "log10_rate_constant_cm3_per_molecule_and_s": {"ωB97M-V": [-40.6, -34.9, -31.2, -28.5], "PW6B95-D3(BJ)": [-40.4, -34.8, -31.1, -28.4], "PBE0-D3(BJ)": [-38.6, -33.4, -29.9, -27.4], "r²SCAN-D4": [-38.6, -33.4, -29.9, -27.4], "CCSD(T)": [-41.1, -35.4, -31.5, -28.8], "range": [2.5, 2.0, 1.6, 1.4]}, "ωB97M-V_log10_chance_per_collision": [-31.1, -25.5, -21.8, -19.2], "ωB97M-V_limited_at_300_°C_by": "a saddle", "ωB97M-V_tunnelling_factor_at_the_highest_saddle": [4.1, 2.2, 1.7, 1.4]}, "run_times": ["search over shapes, conformers and spins, with the learned potential OrbMol-v2, 4 runs (2 to 19 atoms): 10 to 31 s each on 4 vCPUs (AMD EPYC, Intel Xeon).", "ωB97X-D3(BJ) relaxations and vibrations, and single points in four functionals, in PySCF, 3 runs (2 to 16 atoms): 8 to 340 s each on 4 vCPUs (AMD EPYC).", "ωB97X-D3(BJ) relaxations and vibrations, and single points in four functionals, in PySCF (19 atoms): 721 s on 8 vCPUs (AMD EPYC).", "search for a reaction's path, with the learned potential OrbMol-v2, 2 runs (21 atoms): 847 to 952 s each on 16 vCPUs (AMD EPYC).", "ωB97X-D3(BJ) saddle search and vibrations, and single points in four functionals, in PySCF (21 atoms): 1,280 s on 8 vCPUs (Intel Xeon).", "CCSD(T) in a triple-zeta basis, and MP2 in that and a quadruple-zeta one, in PySCF, 2 runs (19 to 21 atoms): 2,362 to 2,532 s each on 32 vCPUs (AMD EPYC).", "CCSD(T) in a triple-zeta basis, and MP2 in that and a quadruple-zeta one, in PySCF, 2 runs (2 to 5 atoms): 4 to 44 s each on 4 vCPUs (AMD EPYC).", "CCSD(T) in a triple-zeta basis, and MP2 in that and a quadruple-zeta one, in PySCF (16 atoms): 439 s on 16 vCPUs (AMD EPYC)."]}